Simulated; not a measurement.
{"formula": "Sc5GaGe2", "space_group": "I4/mcm", "property": "Bader charges", "method": {"name": "r²SCAN, with Bader's analysis of the density", "program": "our DFT code", "known_error": "In our tests on over 100 crystals, our DFT code's and VASP's mean charges of an element differed by 0.01 e in the median, and by about 0.3 e at most, in perchlorates, where our DFT code's match a calculation with all the electrons."}, "notes": ["Sites are numbered by element in the order of the structure's list, and are given only where an element's atoms differ by 0.05 e or more.", "A Bader charge is not an oxidation state: in a salt it's usually smaller, and in an alloy it also counts how the atoms share the space.", "Our own script averages the atoms' charges, and gives any maximum of the density on a bond between two like atoms of a non-metal or metalloid to those atoms.", "Electrons between the atoms, as in an electride, count as an atom's unless the density has a maximum there."], "structure": {"cell": {"a": 7.206, "c": 12.63}, "sites": [["Sc", "4c", 0, 0, 0], ["Sc", "16l", 0.1621, 0.6621, 0.1454], ["Ga", "4a", 0, 0, 0.25], ["Ge", "8h", 0.3602, 0.8602, 0]], "relaxed_in": "r²SCAN", "starting_structure": "a guess, made by putting other elements into a known structure and scaling its cell"}, "values": {"mean_charges_e": {"Sc": 1.36, "Ga": -2.49, "Ge": -2.04}, "charges_of_unlike_sites_e": {"Sc1": 1.44, "Sc2": 1.34}, "mean_basin_volumes_Å3": {"Sc": 13.6, "Ga": 36.6, "Ge": 28.7}, "electrons_outside_the_atoms_per_formula_unit": 0.23}, "ground_state": {"method": "r²SCAN", "program": "our DFT code", "energy_above_hull_meV_per_atom": 62, "magnetic_order": "none"}, "notes_on_the_results": {"notes": ["The density has maxima away from the nuclei, whose 0.23 electrons per formula unit belong to no atom."]}, "run_times": {"this_property": ["Our DFT code, r²SCAN single point with Bader charges (16 atoms, 288 k-points): 55 s on 4 vCPUs (Intel Xeon)."]}}